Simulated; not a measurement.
{"formula": "LaPtZnGe2", "space_group": "I-4m2", "property": "plasma frequency and Fermi velocity", "method": {"name": "r²SCAN", "program": "The DFT code and BoltzTraP2 26.3.1", "known_error": "In our tests on 28 metals, its plasma frequencies missed the measured ones by 13% in the median and were mostly too high, most of all in the magnets Fe and FeSn, at 1.7 and 2.6 times the measured."}, "notes": ["BoltzTraP2 interpolated the bands from 187 irreducible k-points. The sums over the Fermi surface are at 300 K, without spin–orbit coupling. The plasma frequency is Drude's, unscreened. All electrons are taken to have one mean free path λ, which isn't calculated. Correlations that make electrons heavier are left out."], "caution": "The crystal's structure or ground state is in some doubt; see the notes after the results.", "structure": {"cell": {"a": 4.264, "c": 10.614}, "sites": [["La", "2a", 0, 0, 0], ["Pt", "2c", 0, 0.5, 0.25], ["Zn", "2d", 0, 0.5, 0.75], ["Ge", "4e", 0, 0, 0.3806]], "relaxed_in": "r²SCAN", "starting_structure": "a guess, made by putting other elements into a known structure and scaling its cell"}, "values": {"plasma_frequency_eV": 4.17, "rms_fermi_velocity_1e5_m_per_s": 7.32, "resistivity_times_mean_free_path_1e-16_ohm_m2": 21.2, "lowest_plasma_frequency_eV": 3.65, "highest_plasma_frequency_eV": 4.41, "resistivity_times_mean_free_path_along_best_axis_1e-16_ohm_m2": 20.2, "resistivity_times_mean_free_path_along_worst_axis_1e-16_ohm_m2": 23.7}, "ground_state": {"method": "r²SCAN", "program": "dft", "energy_above_hull_meV_per_atom": 38, "magnetic_order": "none"}, "notes_on_the_results": {"notes": ["The plasma frequency is 4.41 eV in the ab plane and 3.65 along c, with a root mean square of 4.17. On their own k-mesh, these sums have 0.24 states per eV and atom at the Fermi level.", "The resistivity times λ is 20.2 × 10⁻¹⁶ Ω m² in the ab plane and 23.7 along c, with a harmonic mean of 21.2.", "The remaining notes are on the crystal's structure and ground state.", "The crystal lies 38 meV per atom above another structure of this formula, one built by analogy with a form of LaPtAuGe₂, in space group P4/nmm."]}, "run_times": {"this_property": ["r²SCAN single point with band energies, 3 runs (5 atoms, 512 k-points): from 24 s (bands at 89 k-points) to 36 s (bands at 320 k-points) on 4 vCPUs (Intel Xeon), summing to 93 s.", "BoltzTraP2, band interpolation and Boltzmann transport, 2 runs (5 atoms, 3 bands): 6 s (187 irreducible k-points) and 7 s (89 irreducible k-points) on 4 vCPUs (AMD EPYC).", "Together these used 7.1 vCPU-minutes."]}}